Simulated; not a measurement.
{"reaction": "WH(O)F3 + H2 → WH2(O)F2 + HF", "what": "Hydrogenolysis in the gas: one H of H2 takes the place of F on W, and that leaves with the other.", "about": "One reaction of two uncharged molecules in the gas. The first is a precursor for atomic layer or chemical vapour deposition, a fragment of one or the product of its earlier exchanges, and the other a co-reactant, etchant, by-product or radical that it may meet. Such reactions run where doses overlap, and are only analogues of those on a surface. The reaction was listed by rule, so the same pair may react faster in another way, and its molecules may never have been made. Each is taken as a monomer, though some, such as BH3 and many of Al's, dimerise. Formulas show which atoms are joined, and no multiple bonds.", "method": {"program": "PySCF 2.15.1, in Gaussian basis sets with density fitting. Elements beyond Kr have scalar-relativistic core potentials, and lighter ones no relativity.", "search": "The learned potential OrbMol-v2 searched each molecule's shapes, conformers and spins. It sought the path from random guesses with the bonds half made, and by drawing the free molecules together, and followed each saddle down on both sides. Isomers of one complex are taken to interconvert freely.", "structures": "The lowest few forms of each molecule and the lowest path's saddles were relaxed in ωB97X-D3(BJ), in def2-TZVP with def2-SVP on C and H. So were that path's intermediates, and the reactants' complex and the deepest one where the potential binds them by over 34 kJ/mol, in one whole spin. That functional also gave the harmonic vibrations (by finite differences), the dipoles, the Mayer bond orders and the Hirshfeld charges, whose free atoms are spherical, spin-restricted Hartree–Fock ones. A structure that is marked as repeated is ωB97X-V's instead, as are its vibrations.", "energies": "Single points on those structures in def2-TZVPD, with no counterpoise correction. ωB97M-V is the main method, and each molecule has the spin that is lowest in it. Open shells are unrestricted, and so is a singlet saddle, pair's complex or molecule with a partly filled d shell, where ωB97X-D3(BJ) finds that lower. Those states were tested for stability only in that functional, from which the others start. The d⁰ molecules of Cr, Ru and Os were tested too, unless a doubt says otherwise, but are taken as open shells only where all four functionals prefer that by 8 kJ/mol or more, since exact exchange favours it. Other singlet molecules are restricted and untested. r²SCAN has no exact exchange, and usually puts barriers too low. Spin–orbit coupling is left out, but for the levels of free O, OH and halogen atoms, which are from separate first-order PBE0 runs in our DFT code.", "CCSD(T)": "On restricted Hartree–Fock orbitals with a frozen core, in def2-TZVPP, plus MP2's change on going to def2-QZVPP. It isn't extrapolated to a complete basis. Transition metals' outer s and p shells, and the d shells of Ga to Br and In to I, are correlated in these valence bases with no counterpoise correction, which overbinds their saddles and complexes (by up to 26 kJ/mol, or 39%, in a few tests in MP2).", "thermal_terms": "Ideal gases at 1 bar, of rigid rotors with unscaled harmonic vibrations, each in one conformer. The entropy of modes under about 100 cm⁻¹ is damped by Grimme's formula. All the methods share these terms.", "rates": "Transition-state theory from the free reactants over each saddle, with Eckart's tunnelling. That is in series with their meeting, as hard spheres 5 Å across, and with the products' parting, by detailed balance with such a meeting (or for a single product, with its falling apart at kT/h). They're forward rates, in the limit of high pressure, with any complex in a steady state. An error of 10 kJ/mol changes one eightfold at 300 °C. The shared entropies' error can be tenfold too, and isn't in the spread."}, "known_errors": ["Against measurements on small molecules, ωB97M-V missed three of our five marks. Its reaction enthalpies are off by 7 kJ/mol on average (8%) in 27 cases with no transition metal, which passed, and by 20 (24%) in 14 with one, which missed. Its 16 rates of abstraction are off threefold on average, which passed. Its 12 other rates are off twentyfold, and their changes between like cases by 106%, which missed. The worst are its only two of transition metals: Ti(NMe2)4 with NH3 is ten million times too slow, for no known reason, and Fe(CO)4 with H2, which changes spin, 20,000 times too fast. Its 20 activation energies are off by 7 kJ/mol (42%), which missed. In that order CCSD(T), which lacks that Ti case, is off by 6%, 16%, elevenfold, eightfold and 21%. Four more cases have no calculated rate. Nearly all the rates are of silanes and germanes, and none is of Mo, W, Ru, Rh or Ir, nor of an exchange between centres, a silylation, an addition to an oxo or a transfer of O.", "In 47 random cases with a rate, most of them small, a separate search from other random starts gave one over ten times higher in 1 (2%), by 300,000 times, and over ten times lower in 2.", "DFT refines only the potential's lowest saddle for a stage, unless that fails. "], "molecules": {"WH(O)F3": {"spin": "singlet", "reacting_bonds": ["W–F 1.85 Å, order 1.03"], "charges_e": ["W +0.90"], "dipole_D": 0.6, "symmetry_number": 1}, "H2": {"spin": "singlet", "reacting_bonds": ["H–H 0.76 Å, order 1.00"], "dipole_D": 0.0, "symmetry_number": 2}, "WH2(O)F2": {"spin": "singlet", "reacting_bonds": ["W–H 1.69 Å, order 0.95"], "charges_e": ["W +0.80"], "dipole_D": 0.5, "symmetry_number": 1}, "HF": {"spin": "singlet", "reacting_bonds": ["H–F 0.93 Å, order 0.97"], "dipole_D": 1.9, "symmetry_number": 1}}, "reaction_enthalpy_at_298_K_kJ_mol": {"ωB97M-V": 103.1, "PW6B95-D3(BJ)": 107.0, "PBE0-D3(BJ)": 99.8, "r²SCAN-D4": 126.2, "CCSD(T)": 99.2, "range": "27.0 kJ/mol, 25% of their mean size", "signs": "agree"}, "of_which_zero_point_kJ_mol": 12.1, "reaction_entropy_at_298_K_J_mol_K": 27.1, "ωB97M-V_reaction_free_energy_at_1_bar_kJ_mol": {"100 °C": 93.0, "200 °C": 90.7, "300 °C": 88.5, "400 °C": 86.5}, "paths": [{"whole_spin": "singlet", "tries": 192, "path": "The lowest found. A lower one may exist.", "stages": [{"repeated": "So it was repeated in ωB97X-V, which gave any structure and vibrations here. ", "saddle_between": "the reactants' complex and the products' complex, by descents in DFT", "imaginary_mode_cm-1": "1005i", "enthalpy_over_the_free_reactants_at_298_K_kJ_mol": {"ωB97M-V": 152.3, "PW6B95-D3(BJ)": 152.1, "PBE0-D3(BJ)": 142.4, "r²SCAN-D4": 147.5, "CCSD(T)": 150.6, "range": "9.9 kJ/mol, 7% of their mean size", "signs": "agree"}, "of_which_zero_point_kJ_mol": 13.8, "entropy_at_298_K_J_mol_K": -115.9, "parting": ["W–F 2.15 Å, order 0.45", "H–H 0.97 Å, order 0.43"], "forming": ["W–H 1.90 Å, order 0.49", "H–F 1.25 Å, order 0.33"], "other_bonds_between_the_two": ["W–H 1.99 Å, order 0.21"], "charge_on_the_first_reactants_atoms_e": -0.09, "structure_Å": "W 0.00 0.00 0.00; F 1.74 -0.31 -0.49; F -0.14 1.51 -1.52; F -1.23 -0.84 -1.13; H 0.30 1.44 0.85; O -0.25 -0.83 1.44; H -1.09 1.51 -0.70; H -1.51 1.14 0.10"}], "lowest_complexes_found": [{"what": "the products' complex", "enthalpy_over_the_free_reactants_at_298_K_kJ_mol": {"ωB97M-V": 77.1, "PW6B95-D3(BJ)": 83.1, "PBE0-D3(BJ)": 78.8, "r²SCAN-D4": 98.3, "range": "21.2 kJ/mol, 25% of their mean size", "signs": "agree"}, "entropy_at_298_K_J_mol_K": -89.9, "parting": ["W–F 2.59 Å, order 0.14", "H–H 2.83 Å, order 0.00"], "forming": ["W–H 1.70 Å, order 0.95", "H–F 0.94 Å, order 0.93"], "charge_on_the_first_reactants_atoms_e": -0.17}]}], "rates": {"°C": [100, 200, 300, 400], "log10_rate_constant_cm3_per_molecule_and_s": {"ωB97M-V": [-33.5, -29.0, -26.0, -23.9], "PW6B95-D3(BJ)": [-33.5, -29.0, -26.0, -23.9], "PBE0-D3(BJ)": [-32.1, -27.9, -25.1, -23.2], "r²SCAN-D4": [-32.8, -28.5, -25.6, -23.6], "CCSD(T)": [-33.3, -28.8, -25.9, -23.8], "range": [1.4, 1.1, 0.9, 0.7]}, "ωB97M-V_log10_chance_per_collision": [-24.7, -20.2, -17.3, -15.3], "ωB97M-V_limited_at_300_°C_by": "a saddle", "ωB97M-V_tunnelling_factor_at_the_highest_saddle": [2.0, 1.5, 1.3, 1.2]}, "run_times": ["search over shapes, conformers and spins, with the learned potential OrbMol-v2, 4 runs (2 to 6 atoms): 12 to 19 s each on 4 vCPUs (AMD EPYC, Intel Xeon).", "ωB97X-D3(BJ) relaxations and vibrations, and single points in four functionals, in PySCF, 3 runs (6 atoms): 139 to 171 s each on 8 vCPUs (AMD EPYC, Intel Xeon).", "ωB97X-D3(BJ) relaxations and vibrations, and single points in four functionals, in PySCF, 2 runs (2 atoms): 8 to 10 s each on 4 vCPUs (AMD EPYC).", "search for a reaction's path, with the learned potential OrbMol-v2, 2 runs (8 atoms): 130 to 275 s each on 16 vCPUs (AMD EPYC).", "ωB97X-D3(BJ) saddle search and vibrations, and single points in four functionals, in PySCF (8 atoms): 746 s on 8 vCPUs (Intel Xeon).", "ωB97X-V saddle search and vibrations, and single points in four functionals, in PySCF (8 atoms): 1,236 s on 16 vCPUs (AMD EPYC).", "ωB97X-D3(BJ) relaxation of a complex, its vibrations, and single points in four functionals, in PySCF (8 atoms): 232 s on 8 vCPUs (AMD EPYC).", "CCSD(T) in a triple-zeta basis, and MP2 in that and a quadruple-zeta one, in PySCF, 3 runs (6 to 8 atoms): 212 to 594 s each on 8 vCPUs (AMD EPYC).", "CCSD(T) in a triple-zeta basis, and MP2 in that and a quadruple-zeta one, in PySCF, 2 runs (2 atoms): 4 s each on 4 vCPUs (AMD EPYC).", "search for forms with the ligands in other places, with the learned potential OrbMol-v2 (6 atoms): 33 s on 4 vCPUs (AMD EPYC)."]}